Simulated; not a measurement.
{"series": "Slip in zinc-blende BN", "what_changes": "the fault or slip", "about": "These values are gathered from the members' own records, and the series may have further members that aren't given here. A pair of members is compared in the methods that have both. The methods disagree on it if two put it in opposite orders, each by more than any stated margin, and it's otherwise too close to tell if one is within that margin. Signs are counted likewise. A percentage is null where the mean size is within the margin. Agreement between methods doesn't show that they're right.", "quantities": [{"quantity": "the highest energy on the straight path, in mJ/m²", "methods_and_checks": ["r²SCAN relaxed a member in the DFT code, with plane waves and PAW, and any other functional is a single point on that structure, scaled to its own volume but for HSE06 and TASK. The energy of slip hasn't been checked against measurements."], "members": [{"member": "slip by 1/2[1 -1 0] on (1 1 0)", "note": "The free path has a cusp or a jump between two of its points, so its true top may lie between them. On the free path the crystal came apart at 0.50 of the vector, so the energy there is that of two constrained faces, and no barrier to slip.", "r2SCAN": 8306.0, "HSE06": 8646.0, "PBEsol": 8529.0, "LDA": 9015.0}, {"member": "slip by 1/2[1 -1 0] on (1 1 1), in the glide set", "note": "The free path has a cusp or a jump between two of its points, so its true top may lie between them.", "r2SCAN": 11905.0, "HSE06": 12283.0, "PBEsol": 11770.0, "LDA": 12253.0}, {"member": "slip by 1/2[1 -1 0] on (1 1 1), in the shuffle set", "r2SCAN": 7524.0, "HSE06": 7792.0, "PBEsol": 7115.0, "LDA": 7367.0}, {"member": "slip by 1/2[1 1 0] on (0 0 1)", "r2SCAN": 14809.0, "HSE06": 15376.0, "PBEsol": 13738.0, "LDA": 14229.0}, {"member": "slip by 1/6[1 1 -2] on (1 1 1), in the glide set", "r2SCAN": 3567.0, "HSE06": 3695.0, "PBEsol": 3597.0, "LDA": 3775.0}, {"member": "slip by 1/6[1 1 -2] on (1 1 1), in the glide set, beside an intrinsic fault, as in twinning", "r2SCAN": 3660.0, "HSE06": 3789.0, "PBEsol": 3673.0, "LDA": 3857.0}], "agreement": {"margin": 5.0, "all methods": {"on_each_member's_sign": {"agree": 6, "disagree": 0}, "on_each_pair's_order": {"agree": 15, "disagree": 0}}, "HSE06 against r2SCAN": {"on_each_member's_sign": {"agree": 6, "disagree": 0}, "on_each_pair's_order": {"agree": 15, "disagree": 0}, "mean_difference": 302.0, "mean_absolute_difference_as_percent_of_the_mean_size": 3.6, "mean_absolute_difference_in_changes_between_members_as_percent_of_their_mean_size": 3.7}, "PBEsol against r2SCAN": {"on_each_member's_sign": {"agree": 6, "disagree": 0}, "on_each_pair's_order": {"agree": 15, "disagree": 0}, "mean_difference": -225.0, "mean_absolute_difference_as_percent_of_the_mean_size": 3.8, "mean_absolute_difference_in_changes_between_members_as_percent_of_their_mean_size": 9.7}, "LDA against r2SCAN": {"on_each_member's_sign": {"agree": 6, "disagree": 0}, "on_each_pair's_order": {"agree": 15, "disagree": 0}, "mean_difference": 121.0, "mean_absolute_difference_as_percent_of_the_mean_size": 4.4, "mean_absolute_difference_in_changes_between_members_as_percent_of_their_mean_size": 9.8}}}, {"quantity": "the highest energy on the path that relaxes sideways, in mJ/m²", "methods_and_checks": ["r²SCAN relaxed a member in the DFT code, with plane waves and PAW, and any other functional is a single point on that structure, scaled to its own volume but for HSE06 and TASK. The energy of slip hasn't been checked against measurements."], "members": [{"member": "slip by 1/2[1 -1 0] on (1 1 0)", "note": "The free path has a cusp or a jump between two of its points, so its true top may lie between them. On the free path the crystal came apart at 0.50 of the vector, so the energy there is that of two constrained faces, and no barrier to slip.", "r2SCAN": 5834.0, "HSE06": 6006.0, "PBEsol": 6236.0, "LDA": 6761.0}, {"member": "slip by 1/2[1 -1 0] on (1 1 1), in the glide set", "note": "The free path has a cusp or a jump between two of its points, so its true top may lie between them.", "r2SCAN": 3566.0, "HSE06": 3694.0, "PBEsol": 3596.0, "LDA": 3774.0}, {"member": "slip by 1/2[1 -1 0] on (1 1 1), in the shuffle set", "r2SCAN": 7031.0, "HSE06": 7268.0, "PBEsol": 6608.0, "LDA": 6836.0}], "agreement": {"margin": 5.0, "all methods": {"on_each_member's_sign": {"agree": 3, "disagree": 0}, "on_each_pair's_order": {"agree": 3, "disagree": 0}}, "HSE06 against r2SCAN": {"on_each_member's_sign": {"agree": 3, "disagree": 0}, "on_each_pair's_order": {"agree": 3, "disagree": 0}, "mean_difference": 179.0, "mean_absolute_difference_as_percent_of_the_mean_size": 3.3, "mean_absolute_difference_in_changes_between_members_as_percent_of_their_mean_size": 3.1}, "PBEsol against r2SCAN": {"on_each_member's_sign": {"agree": 3, "disagree": 0}, "on_each_pair's_order": {"agree": 3, "disagree": 0}, "mean_difference": 3.0, "mean_absolute_difference_as_percent_of_the_mean_size": 5.2, "mean_absolute_difference_in_changes_between_members_as_percent_of_their_mean_size": 23.8}, "LDA against r2SCAN": {"on_each_member's_sign": {"agree": 3, "disagree": 0}, "on_each_pair's_order": {"agree": 3, "disagree": 0}, "mean_difference": 313.0, "mean_absolute_difference_as_percent_of_the_mean_size": 8.1, "mean_absolute_difference_in_changes_between_members_as_percent_of_their_mean_size": 32.4}}}]}